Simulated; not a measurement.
{"property": "local vibrational modes of a defect", "host": "zinc-blende GaAs", "formula": "GaAs", "defect": "Ga on a site of As paired with O on a site of As", "symbol": "Ga_As–O_As", "charge": "-1", "space_group_of_the_host": "F-43m", "series": ["Local modes of O on a site of As paired with another defect, in zinc-blende GaAs", "Local modes of Ga_As–O_As in zinc-blende GaAs, by charge", "Local modes of Ga_As–O_As(-1) across hosts"], "method": "Every value is calculated by DFT, and not measured, in the plane-wave PAW program VASP 6.6.1, and is in the meta-GGA r²SCAN unless it's under another method's name. The cell has 64 sites, on the lattice of r²SCAN in our DFT code, with a shifted 2×2×2 k-mesh, a cutoff of 500 eV and the PAW files As_GW, Ga_d_GW and O_GW_new. Its charge has a uniform background, and its forces no correction for that. Each run began with a rough one in PBEsol, from neutral atoms, whose mismatch in charge can set off a BRMIX warning there. The form and spin that it starts from were the lowest at this charge in HSE06, in a search of many sites, shapes and spins in our DFT code, on an earlier build, in which this charge is stable for some Fermi levels. That leaves out states whose carrier spreads into the host's bands. Such a search misses a lower form in about 4% of cases. r²SCAN relaxed that start, and moved the light atom (O#1) by ±0.02 Å along three axes. The other force constants began as the perfect supercell's in r²SCAN, with guessed springs for new bonds. Those that a local mode needs were then calculated, by further moves along it, until at least 95% of it lay along calculated moves. That analysis is by our own code. To compare methods, r²SCAN, the screened hybrid HSE06 and the GGAs PBEsol and RPBE were each set to relax the defect in a cell of 64 sites with one k-point, and to move it there along the highest of those modes, up to three (only the highest of a degenerate set), allowing for a small change in their shape. All keep that one lattice. Each method's own would change its values. There is no dispersion term, spin–orbit coupling, temperature or zero-point expansion of the lattice.", "lab_check": "For modes of heavier atoms, r²SCAN passed a check against 45 measured lines in semiconductors, with none in an oxide. It found no mode for one. Its harmonic values of the rest were 2.0% off on average and 9% at worst, and its changes between defects in one host were 8% off, with the right sign in 269 of the 270 that were over 3%. HSE06 was about 2% off, and PBEsol and RPBE 3 to 4% too low. Over both H and heavier atoms, 45 isotope shifts were 4.6% off. Most of the measured lines were read in abstracts, reviews and tables, and no mode in a gap of the host's bands was among them.", "known_error": "No larger cell was tried in this host. In silicon, a cell of this size with this k-mesh mostly gave wavenumbers up to 3% lower than one of 216 sites, and another structure for H beside Pt or Ag. Harder PAW files at 950 eV changed 115 defects' modes by 0.5% on average and 7% at most. Moving every atom changed three defects' by at most 0.2%. A mode near a band's edge can count as local in one cell and not in another, and one can be missed if it's weakly localised, above all in a gap, or if it lies mostly on a displaced neighbour. Under 1,000 cm⁻¹ HSE06's values, which come from its forces, are now and then rough. ", "definitions": "A local mode here lies outside the perfect crystal's phonon bands (over 1% above their top, or in a gap and 2.5% clear of them), and has at least 30% of its kinetic energy on the light atoms and their neighbours. The defect's other atoms may have modes of their own, which are given apart, and only where they were calculated and lie over 2% above the bands. The point group is that of the atoms within about 3 Å of the defect, to 0.05 Å. Modes that it makes degenerate are given as one, at their mean, since the cell's shape and its k-points can split them, and can lower the point group too. Wavenumbers are harmonic unless they're called anharmonic, and are for each element's commonest isotope. Whether a mode shows in infrared absorption or Raman scattering isn't calculated. A light atom's force constants and own wavenumbers are with every other atom held, along its three principal axes, and aren't lines of a spectrum. Its quartiles are those of the wavenumbers among which its kinetic energy along that axis is shared once all atoms move. Inside the host's bands these are rough, since they rest mostly on the perfect crystal's force constants, and are no sharp lines. A small v is a vacancy.", "structure_in_r²SCAN": {"shape": "One Ga lies on a 4-fold site of As, with 4 Ga at 2.34 to 2.41 Å. One O lies 0.53 Å from a 4-fold site of As, with 3 Ga at 2.02 to 2.03 Å. Those two atoms are 4.46 Å apart.", "point_group": "Cs", "atoms_Å": {"O#1": "0.000 0.000 0.000", "Ga#2": "1.003 -1.435 1.003", "Ga#3": "0.990 1.008 -1.458", "Ga#4": "-1.458 1.008 0.990", "Ga#5": "-3.153 -0.198 -3.153"}, "largest_force_left_eV/Å": 0.004}, "electrons_in_r²SCAN": {"net_spin_μB": 0, "least_gap_within_one_spin_at_the_k_point_eV": 0.74, "energies_of_other_net_spins_above_it_unrelaxed_with_64_sites_and_one_k_point_eV": {"2 μB": 0.98}}, "top_of_the_host's_phonon_bands_in_r²SCAN": "285 cm⁻¹, from the force constants of a perfect cell of 216 sites. Those lack the long-range field of the longest longitudinal optical waves, which may lie higher, or in a gap. Without that field a gap among the optical bands can also close, and a mode in it then isn't listed.", "local_modes": [{"r²SCAN_wavenumber_cm⁻¹": 391, "degeneracy": 1, "lies": "37% above the host's phonon bands", "shares_of_its_kinetic_energy": {"O#1": 0.92, "Ga#2": 0.03}, "moves_for_a_longest_of_1": {"O#1": "-0.42 0.80 -0.43", "Ga#2": "0.04 -0.06 0.04", "Ga#3": "0.02 -0.05 0.03", "Ga#4": "0.03 -0.05 0.02"}, "changes_of_bonds_with_those_moves": {"O#1–Ga#2": 1.08, "O#1–Ga#3": -0.54, "O#1–Ga#4": -0.52}, "direction_of_O#1's_move": "18° from a ⟨111⟩ direction", "isotopes_in_r²SCAN": [{"change": "¹⁸O in place of ¹⁶O at O#1", "wavenumber_cm⁻¹": 371, "shift_cm⁻¹": -20.4}], "by_method_with_64_sites_and_one_k_point_cm⁻¹": {"r²SCAN": 391, "HSE06": 390, "PBEsol": 381, "RPBE": 375}, "methods'_range_as_%_of_their_mean": 4.2}, {"r²SCAN_wavenumber_cm⁻¹": 384, "degeneracy": 1, "lies": "35% above the host's phonon bands", "shares_of_its_kinetic_energy": {"O#1": 0.92, "Ga#4": 0.02, "Ga#3": 0.02}, "moves_for_a_longest_of_1": {"O#1": "0.71 -0.01 -0.70", "Ga#2": "-0.05 0.00 0.05", "Ga#3": "-0.05 -0.01 0.05", "Ga#4": "-0.05 0.01 0.05"}, "changes_of_bonds_with_those_moves": {"O#1–Ga#3": -0.91, "O#1–Ga#4": 0.92}, "direction_of_O#1's_move": "0° from a ⟨110⟩ direction", "isotopes_in_r²SCAN": [{"change": "¹⁸O in place of ¹⁶O at O#1", "wavenumber_cm⁻¹": 364, "shift_cm⁻¹": -20.0}], "by_method_with_64_sites_and_one_k_point_cm⁻¹": {"r²SCAN": 390, "HSE06": 386, "PBEsol": 376, "RPBE": 368}, "methods'_range_as_%_of_their_mean": 5.7}], "modes_above_the_bands_on_the_defect's_other_atoms": [{"r²SCAN_wavenumber_cm⁻¹": 305, "atom_with_the_largest_share": "Ga (42%), 4.5 Å from the nearest light atom, with Ga at 2.34 Å, Ga at 2.35 Å, Ga at 2.35 Å and Ga at 2.41 Å"}], "light_atoms_in_r²SCAN": [{"atom": "O#1", "neighbours_Å": {"Ga#2": 2.018, "Ga#3": 2.03, "Ga#4": 2.031}, "principal_axes": [{"axis": "0.42 -0.80 0.43", "force_constant_eV/Å²": 8.39, "own_wavenumber_cm⁻¹": 378, "quartiles_cm⁻¹": [390, 390, 390]}, {"axis": "0.71 -0.01 -0.70", "force_constant_eV/Å²": 8.08, "own_wavenumber_cm⁻¹": 371, "quartiles_cm⁻¹": [380, 380, 380]}, {"axis": "0.57 0.60 0.57", "force_constant_eV/Å²": 3.62, "own_wavenumber_cm⁻¹": 248, "quartiles_cm⁻¹": [220, 260, 290]}]}], "bonds_by_method_with_64_sites_and_one_k_point_Å": {"mean from O#1 to Ga#2, Ga#3 and Ga#4": {"r²SCAN": 2.027, "HSE06": 2.022, "PBEsol": 2.021, "RPBE": 2.048}}, "host_crystal": {"primitive_cell_Å": ["2.8340 -2.8341 0.0000", "-2.8340 0.0000 -2.8340", "2.8340 2.8341 0.0000"], "supercell_matrices": {"64 sites": [[2, 4, 2], [2, 0, 2], [2, 0, -2]]}}, "run_times": ["r²SCAN relaxation, force constants and local modes, in VASP, in the small cell, on a 2×2×2 k-mesh (64 atoms): 7,151 s on 32 vCPUs (Intel Xeon).", "r²SCAN relaxation and displacements, in VASP, in the small cell (64 atoms): 874 s on 16 vCPUs (Intel Xeon).", "HSE06 relaxation and displacements, in VASP, in the small cell (64 atoms): 1,508 s on 32 vCPUs (Intel Xeon).", "PBEsol relaxation and displacements, in VASP, in the small cell (64 atoms): 323 s on 16 vCPUs (Intel Xeon).", "RPBE relaxation and displacements, in VASP, in the small cell (64 atoms): 436 s on 16 vCPUs (Intel Xeon).", "r²SCAN single point at another spin, in VASP, in the small cell (64 atoms): 189 s on 32 vCPUs (AMD EPYC)."]}